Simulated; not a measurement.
{"material": "F-43m AlP(100) on P2₁/c ZnAs₂(100)", "family": "junctions of semiconductors and insulators", "design": {"substrate": "ZnAs2", "film": "AlP", "fit": 1}, "method": "One abrupt interface between two stoichiometric slabs in vacuum, at 0 K, with the film strained to the substrate. Indices are on the axes of each space group's standard setting. Each crystal was relaxed beforehand in r²SCAN+rVV10 in VASP. The learned potential PET-MAD ranked its faces and endings, and with D3 chose the arrangement, and but for magnetic metals and some other magnets set the film's thinning and inner displacements and each slab's far face, which DFT holds as they are. r²SCAN+rVV10 in our DFT code (PAW, 480 eV, dipole correction) relaxed up to 6 Å on each side of the interface, and the same atoms of each slab alone, for up to three pairs of endings. The values are those of the pair with the highest work of separation less the cost of its two cuts, which is the potential's less what the bare slabs gain in DFT. Band edges are those of the unstrained bulk crystals in HSE06, plus any spin–orbit shift from r²SCAN in VASP, lined up by the atoms' potentials in each slab's middle, and followed to the interface along any field there.", "check_against_measurements": {"summary": "The valence offsets were compared with published measurements on 103 pairs, whatever face was measured, and the conduction offsets on 40, many of them derived from measured gaps. They were 0.91 and 0.93 eV off (root mean square). Half of the valence offsets were within 0.38 eV, but 19 missed by over 1 eV, and the worst by 3.9 eV. Sorted afterwards, those with a face that is said to be made neutral by a partly filled plane, or with a warning of a field, did no better than predicting no change, and those with a gap of over 6 eV were about 1.2 eV off. The work and the dipole are unchecked. About a fifth of the library was added after this comparison: most of its magnets, ordered alloys and semimetals, every crystal of over 24 atoms, and those with Pr, Nd or a noble gas.", "properties": {"valence offset": {"bar": "missed, with a mean error in a change of 0.92 eV, against a bar of 0.35 and 1.76 for predicting no change", "least_change_taken_as_resolved": "0.95 eV"}, "conduction offset": {"bar": "missed, with a mean error in a change of 0.70 eV, against a bar of 0.35 and 1.42 for predicting no change", "least_change_taken_as_resolved": "0.95 eV"}}}, "known_limit": "Our DFT code often warns that a k-mesh, which is shifted off Γ, lacks the crystal's symmetry. For 107 bulk crystals with that warning, the HSE06 gaps were within 0.1 eV of VASP's. Its effect on the slabs is untested.", "warnings": ["Nothing tests how far the two crystals would react in time, or whether this interface could be grown. Other faces, endings or oxygen contents can give very different values."], "caution": "Some of these results are doubtful; see the notes after them.", "substrate": {"formula": "ZnAs2", "space_group": "P2_1/c", "lattice_lengths_A": [9.262, 7.651, 7.978], "face": "(100)", "cells_in_the_ending": 1, "outer_planes_before_relaxing": "Zn₂As₂, As₄ at 1.3 Å, Zn₂As₂ at 2.8 Å", "on_the_relaxed_bare_face": "each element's outermost atom lies at a depth of 0.0 Å for As and 0.5 Å for Zn", "hse06_gap_eV": 0.88, "r2scan_rvv10_gap_without_spin_orbit_coupling_eV": 0.49, "spin_orbit_coupling_included": true, "bare_ionisation_energy_eV": 4.61, "bare_electron_affinity_eV": 3.73}, "film": {"formula": "AlP", "space_group": "F-43m", "lattice_lengths_A": [5.464, 5.464, 5.464], "face": "(100)", "cells_in_the_ending": 2, "outer_planes_before_relaxing": "Al, P₂ at 1.4 Å, Al₂ at 2.7 Å", "on_the_relaxed_bare_face": "each element's outermost atom lies at a depth of 0.0 Å for Al and 0.1 Å for P", "note": "The lattice lengths are the unstrained crystal's, and the bare levels the strained film's.", "hse06_gap_eV": 2.27, "r2scan_rvv10_gap_without_spin_orbit_coupling_eV": 1.86, "spin_orbit_coupling_included": false, "bare_ionisation_energy_eV": 6.11, "bare_electron_affinity_eV": 3.84}, "fit": "4 cells of AlP(100) on 1 of ZnAs₂(100), with [01-1] along [010], in 61.0 Å² and 128 atoms; the film is strained by +3.2% and −1.0% in the plane and −1.1% along its normal", "values": {"valence_offset_eV": -0.89, "conduction_offset_eV": 0.5, "work_of_separation_J_per_m2": 0.91, "shortest_distance_across_A": 2.31, "interface_dipole_eV": 0.61, "alignment": "straddling (type I), with the lower conduction edge in ZnAs₂ and the higher valence edge in ZnAs₂"}, "standard_errors": {}, "definitions": {"valence_offset_eV": "The film's valence edge less the substrate's.", "conduction_offset_eV": "The film's conduction edge less the substrate's.", "work_of_separation_J_per_m2": "The energy to part the interface into two relaxed slabs, with the film still strained.", "shortest_distance_across_A": "The shortest distance between an atom of the substrate and one of the film.", "interface_dipole_eV": "How far joining raises the film's levels against the substrate's, from where a common vacuum level puts them."}, "search": ["the learned potential PET-MAD, with D3's dispersion, relaxed 32 placings of 2 pairs of endings, and has a work of separation of 0.87 J/m² for this one", "ZnAs₂ ends, before relaxing and in one cell of its face, in Zn₂As₂, As₄ at 1.3 Å, Zn₂As₂ at 2.8 Å", "AlP(100) is made neutral by a partly filled outer plane, and ends, before relaxing and in 2 cells of its face, in Al, P₂ at 1.4 Å, Al₂ at 2.7 Å"], "other_endings": ["in the same DFT with AlP ending in P, Al₂ at 1.4 Å, P₂ at 2.7 Å, which ranks 0.19 J/m² behind: valence offset −1.55 eV, conduction offset −0.16 eV, dipole +1.22 eV and work of separation 1.03 J/m², with a bare ionisation energy of 7.37 eV for AlP and P–Zn nearest across (its joined cell's furthest atom, of P, moved 0.91 Å; less sure, for states deep in a bare slab's gap)"], "bonding": "shortest distance across 2.31 Å (P–Zn, the film's atom first); contacts within 1.17 times their covalent radii and 0.7 Å of both atoms' shortest: P–Zn 4.9 per nm² at 2.31–2.50 Å, Al–As 4.9 per nm² at 2.37–2.74 Å", "structure": {"cell_A": [[7.651, 0.0, 0.0], [0.0, 7.978, 0.0], [0.0, 0.0, 57.6]], "symbols": "Zn Zn As As As As As As Zn Zn As As As As Zn Zn As As As As As As Zn Zn Zn Zn As As As As As As Zn Zn As As As As Zn Zn As As As As As As Zn Zn Zn Zn As As As As As As Zn Zn As As As As Zn Zn As As As As As As Zn Zn Al P P Al Al P P Al Al P P Al Al P P Al Al P P Al Al P P Al Al P P Al Al P P Al Al P P Al Al P P Al Al P P Al Al P P Al Al P P Al Al P P Al", "substrate_atoms": 72, "positions_from_the_learned_potential_A": [[4.9, 4.98, 7.46], [6.58, 0.99, 7.45], [4.22, 0.97, 6.91], [7.25, 4.96, 6.91], [3.85, 2.94, 8.33], [7.62, 6.94, 8.33], [3.89, 7.01, 8.39], [7.59, 3.02, 8.39], [1.9, 6.97, 9.79], [1.92, 2.98, 9.8], [5.69, 3.0, 9.95], [5.79, 6.99, 9.95], [1.95, 4.98, 11.13], [1.87, 0.99, 11.13], [5.75, 1.01, 11.3], [5.72, 4.99, 11.3], [3.74, 1.01, 12.69], [0.09, 5.0, 12.69], [3.77, 4.97, 12.73], [0.06, 0.98, 12.73], [3.25, 6.99, 14.02], [0.57, 3.0, 14.02], [3.05, 2.98, 14.05], [0.77, 6.97, 14.05], [4.6, 6.98, 16.06], [6.88, 2.99, 16.06], [4.4, 2.98, 16.09], [7.08, 6.96, 16.09], [3.88, 4.99, 17.38], [7.59, 1.01, 17.38], [3.91, 0.97, 17.42], [7.57, 4.96, 17.42], [1.91, 0.99, 18.84], [1.92, 4.98, 18.84], [5.7, 4.98, 18.97], [5.77, 0.99, 18.97], [1.95, 6.98, 20.18], [1.88, 2.99, 20.18], [5.74, 2.99, 20.31], [5.73, 6.98, 20.31], [3.74, 3.01, 21.73], [0.09, 7.0, 21.73], [3.77, 6.97, 21.78], [0.06, 2.98, 21.78], [3.25, 1.01, 23.07], [0.57, 5.0, 23.07], [3.05, 4.98, 23.1], [0.77, 0.99, 23.1], [4.6, 1.0, 25.1], [6.88, 4.99, 25.1], [4.4, 4.97, 25.13], [7.08, 0.98, 25.13], [3.88, 6.99, 26.42], [7.59, 3.0, 26.42], [3.91, 2.97, 26.46], [7.57, 6.96, 26.46], [1.92, 2.96, 27.87], [1.9, 6.95, 27.88], [5.71, 7.01, 28.01], [5.76, 3.02, 28.0], [1.93, 0.97, 29.25], [1.9, 4.95, 29.2], [5.87, 5.02, 29.31], [5.63, 1.03, 29.33], [3.86, 5.02, 30.66], [7.64, 1.14, 30.71], [3.76, 0.93, 30.87], [0.07, 4.87, 30.84], [3.04, 3.12, 31.86], [0.54, 7.06, 31.79], [2.9, 6.55, 32.28], [0.33, 1.61, 33.1], [5.92, 7.41, 50.48], [2.09, 5.61, 50.69], [5.92, 5.23, 50.69], [0.18, 1.43, 49.28], [0.18, 5.41, 49.28], [0.2, 3.42, 47.93], [0.16, 7.41, 47.94], [2.09, 3.42, 46.54], [2.09, 7.41, 46.56], [2.09, 5.41, 45.24], [5.92, 5.41, 45.24], [4.0, 5.41, 43.85], [0.18, 5.41, 43.85], [0.18, 3.42, 42.53], [0.18, 7.41, 42.53], [5.92, 7.41, 41.15], [2.09, 7.41, 41.15], [2.09, 5.41, 39.83], [5.92, 5.41, 39.83], [4.01, 5.42, 38.46], [0.17, 5.42, 38.46], [0.2, 3.46, 37.12], [0.14, 7.4, 37.14], [2.13, 3.45, 35.76], [2.07, 7.34, 35.81], [2.14, 5.43, 34.36], [5.54, 5.38, 34.35], [7.63, 5.56, 33.58], [2.1, 3.42, 50.48], [5.92, 1.62, 50.69], [2.09, 1.24, 50.69], [4.01, 5.41, 49.28], [4.0, 1.42, 49.28], [4.02, 7.41, 47.93], [3.98, 3.42, 47.94], [5.92, 7.41, 46.54], [5.91, 3.42, 46.56], [5.92, 1.42, 45.24], [2.09, 1.42, 45.24], [0.18, 1.42, 43.85], [4.0, 1.42, 43.85], [4.0, 7.41, 42.53], [4.0, 3.42, 42.53], [2.09, 3.42, 41.15], [5.92, 3.42, 41.15], [5.92, 1.42, 39.83], [2.09, 1.42, 39.83], [0.18, 1.44, 38.44], [4.0, 1.42, 38.46], [4.01, 7.41, 37.14], [4.02, 3.41, 37.16], [5.89, 7.32, 35.71], [5.92, 3.5, 35.76], [6.09, 1.44, 34.45], [2.11, 1.38, 34.54], [4.09, 1.76, 33.46]], "relaxed_positions_A": [[4.9, 4.98, 7.46], [6.58, 0.99, 7.45], [4.22, 0.97, 6.91], [7.25, 4.96, 6.91], [3.85, 2.94, 8.33], [7.62, 6.94, 8.33], [3.89, 7.01, 8.39], [7.59, 3.02, 8.39], [1.9, 6.97, 9.79], [1.92, 2.98, 9.8], [5.69, 3.0, 9.95], [5.79, 6.99, 9.95], [1.95, 4.98, 11.13], [1.87, 0.99, 11.13], [5.75, 1.01, 11.3], [5.72, 4.99, 11.3], [3.74, 1.01, 12.69], [0.09, 5.0, 12.69], [3.77, 4.97, 12.73], [0.06, 0.98, 12.73], [3.25, 6.99, 14.02], [0.57, 3.0, 14.02], [3.05, 2.98, 14.05], [0.77, 6.97, 14.05], [4.6, 6.98, 16.06], [6.88, 2.99, 16.06], [4.4, 2.98, 16.09], [7.08, 6.96, 16.09], [3.88, 4.99, 17.38], [7.59, 1.01, 17.38], [3.91, 0.97, 17.42], [7.57, 4.96, 17.42], [1.91, 0.99, 18.84], [1.92, 4.98, 18.84], [5.7, 4.98, 18.97], [5.77, 0.99, 18.97], [1.95, 6.98, 20.18], [1.88, 2.99, 20.18], [5.74, 2.99, 20.31], [5.73, 6.98, 20.31], [3.74, 3.01, 21.73], [0.09, 7.0, 21.73], [3.77, 6.97, 21.78], [0.06, 2.98, 21.78], [3.25, 1.01, 23.07], [0.57, 5.0, 23.07], [3.05, 4.98, 23.1], [0.77, 0.99, 23.1], [4.6, 1.0, 25.1], [6.88, 4.99, 25.1], [4.4, 4.97, 25.13], [7.08, 0.98, 25.13], [3.88, 6.99, 26.42], [7.59, 3.0, 26.42], [3.91, 2.97, 26.46], [7.57, 6.96, 26.46], [1.93, 2.95, 27.89], [1.89, 6.94, 27.91], [5.71, 7.0, 28.0], [5.76, 3.01, 28.0], [1.91, 0.97, 29.27], [1.92, 4.94, 29.24], [5.88, 5.01, 29.31], [5.63, 1.02, 29.33], [3.88, 5.05, 30.69], [7.63, 1.18, 30.74], [3.75, 0.94, 30.88], [0.09, 4.86, 30.86], [3.06, 3.12, 31.87], [0.54, 7.06, 31.78], [2.93, 6.6, 32.32], [0.31, 1.61, 33.15], [5.92, 7.42, 50.56], [2.09, 5.62, 50.77], [5.92, 5.24, 50.77], [0.18, 1.44, 49.36], [0.18, 5.42, 49.36], [0.2, 3.43, 48.02], [0.16, 7.42, 48.02], [2.09, 3.43, 46.62], [2.09, 7.42, 46.65], [2.09, 5.42, 45.32], [5.92, 5.42, 45.32], [4.0, 5.42, 43.93], [0.18, 5.42, 43.93], [0.18, 3.43, 42.61], [0.18, 7.42, 42.61], [5.92, 7.42, 41.23], [2.09, 7.42, 41.23], [2.09, 5.42, 39.91], [5.92, 5.42, 39.91], [4.01, 5.42, 38.53], [0.18, 5.42, 38.53], [0.2, 3.46, 37.18], [0.13, 7.41, 37.21], [2.14, 3.47, 35.8], [2.06, 7.34, 35.86], [2.15, 5.45, 34.4], [5.55, 5.39, 34.4], [7.64, 5.57, 33.6], [2.1, 3.43, 50.56], [5.92, 1.63, 50.77], [2.09, 1.25, 50.77], [4.01, 5.43, 49.36], [4.0, 1.43, 49.36], [4.02, 7.42, 48.02], [3.98, 3.43, 48.02], [5.92, 7.42, 46.62], [5.91, 3.43, 46.65], [5.92, 1.44, 45.32], [2.09, 1.44, 45.32], [0.18, 1.44, 43.93], [4.0, 1.44, 43.93], [4.0, 7.42, 42.61], [4.0, 3.43, 42.61], [2.09, 3.43, 41.23], [5.92, 3.43, 41.23], [5.92, 1.44, 39.91], [2.09, 1.44, 39.91], [0.18, 1.44, 38.51], [4.0, 1.43, 38.52], [4.0, 7.41, 37.2], [4.02, 3.42, 37.21], [5.89, 7.32, 35.77], [5.92, 3.51, 35.81], [6.08, 1.44, 34.52], [2.1, 1.39, 34.59], [4.09, 1.74, 33.49]], "largest_force_eV_per_A": 0.019}, "notes_on_the_results": {"warnings": ["AlP's bare levels, and so the dipole, are those of its partly filled plane, and may be far from a real surface's. So may the line-up, where the crystals hardly bond.", "The joined cell has rearranged, moving an atom of Zn in ZnAs₂ by 1.8 Å, and another search could end elsewhere.", "Alone, the slab of AlP has rearranged, moving an atom of Al by 1.2 Å. Its bare levels are that slab's, and the work is measured against it."]}, "run_times": ["structure search with the learned potential PET-MAD and D3 (128 atoms): 295 s on 16 vCPUs (AMD EPYC).", "r²SCAN+rVV10 potentials and edges of a bulk crystal in our DFT code, 2 runs (2 to 24 atoms): 12 to 14 s each on 16 vCPUs (AMD EPYC).", "HSE06 band edges of a bulk crystal in our DFT code (24 atoms): 10 s on 60 vCPUs (AMD EPYC).", "HSE06 band edges of a bulk crystal in our DFT code (2 atoms): 4 s on 16 vCPUs (AMD EPYC).", "r²SCAN+rVV10 relaxation of a slab in our DFT code, 5 runs (56 to 128 atoms): 36 to 294 s each on 16 vCPUs (AMD EPYC).", "r²SCAN+rVV10 single point of a slab in our DFT code, 5 runs (56 to 128 atoms): 20 to 304 s each on 16 vCPUs (AMD EPYC, Intel Xeon)."]}